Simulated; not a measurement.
{"material": "amorphous Si₇₃Y₁₅Al₁₂ oxynitride with 35% N", "family": "silicate, aluminate and oxynitride glasses", "design": {"Al": 12, "Mg": 0, "Sr": 0, "La": 0, "Y": 15, "Sc": 0, "Ta": 0, "Ti": 0, "nitrogen": 35}, "nominal_atomic_percent": {"Si": 28.21, "Y": 5.8, "Al": 4.64, "O": 39.88, "N": 21.47}, "method": "One small cell of this glass, which a learned potential quenched from the melt. r²SCAN in the DFT code relaxed the atoms without spin, in a cell whose volume the potential had set, and HSE06 was run on the result. A gap lies between a cell's highest filled and lowest empty levels at Γ, so tail and defect states count. The formation energy is from the elements' crystals and O₂ and N₂ molecules, with no correction. The quench is many orders of magnitude faster than any real melt's, and the glass has no hydrogen or pores, so a deposited film may be denser or lighter. This composition may crystallise, unmix or lose nitrogen when it is really melted.", "check_against_measurements": "None of these values has been checked against measurements.", "atoms_in_the_cell": {"Al": 3, "N": 18, "O": 33, "Si": 24, "Y": 5}, "shows_crystalline_order": false, "formation_energy_ev_per_atom": -2.326, "r2scan_gap_ev": 3.38, "hse06_gap_ev": 4.301, "relaxation": {"converged": true, "steps": 14, "energy_change_ev": -0.212, "largest_force_left_ev_per_angstrom": 0.035}, "structure_from_the_learned_potential": {"cubic_cell_side_angstrom": 10.203, "positions_angstrom": {"Al": [[4.775, 5.548, 9.063], [9.353, 5.831, 1.556], [6.898, 1.715, 8.011]], "N": [[4.99, 1.92, 1.358], [3.613, 7.008, 9.641], [0.259, 10.163, 3.305], [5.161, 0.155, 3.584], [1.338, 4.403, 6.53], [8.501, 8.153, 9.266], [0.603, 2.391, 1.544], [8.718, 8.424, 3.626], [1.682, 9.711, 5.964], [6.691, 5.878, 9.09], [0.743, 7.514, 4.568], [6.762, 2.53, 3.613], [3.703, 8.046, 4.68], [2.335, 7.057, 6.97], [7.703, 0.507, 2.047], [0.801, 1.889, 5.577], [8.954, 3.665, 4.986], [8.194, 6.519, 5.576]], "O": [[4.589, 4.178, 10.079], [8.404, 0.799, 4.735], [9.204, 4.927, 8.104], [4.206, 5.269, 7.378], [9.873, 7.631, 1.389], [1.858, 8.365, 2.297], [4.309, 2.85, 4.265], [8.294, 5.777, 3.135], [5.469, 1.17, 8.861], [1.268, 3.971, 3.849], [3.891, 9.778, 0.395], [5.871, 8.333, 10.034], [7.559, 3.062, 9.029], [6.963, 2.279, 6.368], [3.401, 5.434, 4.942], [6.161, 7.671, 3.789], [8.658, 4.734, 0.429], [2.609, 0.898, 3.728], [1.075, 8.007, 9.288], [6.4, 4.847, 4.809], [9.219, 8.75, 6.587], [0.767, 5.291, 1.898], [6.68, 8.448, 7.168], [0.494, 2.803, 8.625], [3.893, 1.151, 6.109], [2.907, 3.957, 1.891], [5.246, 4.506, 2.474], [8.091, 0.409, 8.212], [2.91, 1.544, 9.62], [1.507, 5.411, 8.938], [7.416, 7.105, 1.367], [4.393, 7.887, 2.041], [0.053, 10.04, 0.271]], "Si": [[8.097, 5.112, 4.738], [2.142, 6.929, 8.711], [4.426, 3.598, 1.343], [9.308, 7.738, 5.315], [1.228, 0.549, 4.699], [6.228, 1.22, 2.559], [0.534, 3.48, 5.227], [4.757, 8.652, 3.526], [7.131, 7.34, 9.923], [8.071, 9.029, 7.76], [4.425, 1.113, 10.06], [7.546, 7.33, 2.978], [8.7, 0.029, 3.325], [2.801, 5.441, 6.431], [7.951, 4.665, 9.153], [4.059, 1.232, 4.529], [2.208, 8.172, 5.608], [0.553, 4.348, 8.1], [9.965, 8.483, 10.113], [0.405, 8.414, 3.035], [5.609, 3.724, 3.865], [7.802, 2.292, 4.998], [1.28, 3.727, 2.205], [4.363, 8.203, 0.391]], "Y": [[2.146, 1.354, 7.388], [9.267, 1.863, 0.08], [1.862, 0.52, 1.492], [2.666, 6.314, 3.096], [5.783, 6.864, 6.048]]}}, "structure_relaxed_by_dft": {"cubic_cell_side_angstrom": 10.203, "positions_angstrom": {"Al": [[4.753, 5.526, 9.089], [9.455, 5.722, 1.459], [6.819, 1.74, 7.967]], "N": [[5.07, 1.899, 1.333], [3.588, 6.989, 9.685], [0.292, 10.197, 3.447], [5.161, 0.183, 3.586], [1.321, 4.462, 6.559], [8.435, 8.199, 9.155], [0.565, 2.339, 1.582], [8.824, 8.405, 3.583], [1.761, 9.746, 6.037], [6.665, 5.865, 9.138], [0.778, 7.545, 4.758], [6.808, 2.533, 3.566], [3.725, 8.06, 4.678], [2.438, 7.069, 7.01], [7.715, 0.451, 2.064], [0.825, 1.925, 5.684], [8.97, 3.678, 4.977], [8.198, 6.493, 5.593]], "O": [[4.534, 4.131, 10.06], [8.389, 0.805, 4.749], [9.166, 4.96, 8.125], [4.208, 5.214, 7.399], [9.811, 7.371, 1.025], [1.698, 8.235, 2.341], [4.346, 2.862, 4.237], [8.332, 5.806, 3.068], [5.403, 1.156, 8.831], [1.299, 3.915, 3.882], [3.878, 9.769, 0.424], [5.829, 8.358, 9.945], [7.507, 3.058, 8.997], [6.932, 2.327, 6.331], [3.39, 5.449, 4.958], [6.237, 7.747, 3.765], [8.659, 4.583, 0.434], [2.619, 0.933, 3.779], [1.079, 8.129, 9.142], [6.427, 4.855, 4.739], [9.159, 8.808, 6.546], [0.842, 5.209, 1.905], [6.601, 8.462, 7.101], [0.481, 2.865, 8.666], [3.945, 1.212, 6.134], [2.923, 3.812, 1.906], [5.249, 4.495, 2.422], [8.007, 0.437, 8.137], [2.903, 1.559, 9.715], [1.446, 5.479, 8.966], [7.31, 7.202, 1.339], [4.381, 7.898, 2.053], [0.013, 9.998, 0.269]], "Si": [[8.117, 5.122, 4.674], [2.132, 6.967, 8.73], [4.437, 3.541, 1.322], [9.315, 7.709, 5.382], [1.279, 0.604, 4.799], [6.258, 1.198, 2.552], [0.55, 3.496, 5.27], [4.783, 8.684, 3.532], [7.111, 7.377, 9.886], [7.985, 9.069, 7.695], [4.419, 1.097, 10.078], [7.596, 7.363, 2.905], [8.73, 0.046, 3.348], [2.815, 5.439, 6.458], [7.921, 4.642, 9.162], [4.074, 1.262, 4.551], [2.279, 8.202, 5.699], [0.518, 4.396, 8.123], [9.922, 8.44, 10.011], [0.464, 8.479, 3.33], [5.642, 3.718, 3.807], [7.805, 2.303, 4.986], [1.307, 3.647, 2.244], [4.361, 8.206, 0.392]], "Y": [[2.21, 1.377, 7.44], [9.265, 1.904, 0.055], [1.803, 0.495, 1.495], [2.701, 6.275, 3.083], [5.766, 6.868, 6.012]]}}, "run_times": ["a learned potential's quench at 7 K/ps in LAMMPS, 4 melts to a run, 4 runs (401 atoms): 5,337 to 6,026 s each on 4 vCPUs (AMD EPYC).", "a learned potential's quench of 6 small cells in LAMMPS (80 atoms): 319 s on 4 vCPUs (AMD EPYC).", "r²SCAN relaxation, 6 runs (80 to 83 atoms): 37 to 76 s each on 16 vCPUs (AMD EPYC, Intel Xeon).", "r²SCAN single point, 6 runs (80 to 83 atoms): 7 to 17 s each on 16 vCPUs (Intel Xeon).", "HSE06 single point, 6 runs (80 to 83 atoms): 14 to 36 s each on 16 vCPUs (AMD EPYC, Intel Xeon)."]}